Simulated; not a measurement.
{"property": "ideal tensile strength", "host": "Ge", "host_structure": "diamond-cubic", "load": "tension along [1 1 1]", "guest": "N on 1 of 16 Ge sites", "cell": "Ge15N", "series": ["The ideal strength of diamond-cubic Ge in tension along [1 1 1], with a guest on 1 of 16 Ge sites", "The ideal strength of diamond-cubic Ge in tension along [1 1 1], by its share of N on Ge sites"], "definition": "The crystal is stretched along [1 1 1], which is z, with its atoms and the other five stresses relaxed. The x axis is along [1 -1 0]. The guests form an ordered, neutral superlattice, whether or not so much would dissolve. Its planes of guests can set the peak, so a random solution's strength may be quite different. The ideal strength is the first peak of the true stress against the engineering strain, along a path that keeps the cell's periodicity and the symmetry that the load leaves. It is an upper bound for a crystal with no defects, and real ones usually fail far below it. But where a guest's first peak comes at under 65% of the strain of the pure host's, its path is followed on, and a clearly higher peak is given in its place, unless the cell keeps a strain of over 5% along the load, or a change in energy of over 0.2 eV, once it's unloaded from there.", "method": "r²SCAN, PBEsol and RPBE each relaxed the crystal and followed its own path, in VASP 6.6.1 (a patched build), in a cell of 16 atoms with 216 k-points and Gaussian smearing of 0.1 eV. All values are from plane waves to 600 eV and the PAW datasets Ge_d_GW and N_GW_new. Stresses were corrected for the basis's Pulay stress. An optimiser of ours relaxed whatever the load's symmetry leaves free, until what was left should change the stress by about 1% or 0.02 GPa, though a point, even the peak, can be some 6% high where the crystal is about to give way. The highest point was then nudged, within that symmetry, and relaxed again more tightly. A fall of under 2% or 0.1 GPa isn't counted as a peak. The peak is the highest calculated point, so its strain can be off by half a step, and its stress can be about 2% low. HSE06 is a single point at r²SCAN's peak, on 8 k-points. Its stress is the slope of its energy along that path, with r²SCAN's change to the finer mesh added, so it only estimates its own peak. The runs had no spin, and at the highest stress a start from parallel moments found no lower state. With no load, the cell was also relaxed from a shake, which found nothing over 0.015 eV lower. It was then relaxed with each unlike bond of the guest pulled open by 1 Å, and with two open, which found nothing over 0.01 eV lower. The pure host's path, on its own usual k-mesh, was tested near its highest stress, and further back if it was unstable there. The test took the phonons by finite displacements (Phonopy), at the 16 wavevectors of a supercell of 32 atoms with 54 k-points, and long waves in every direction from the elastic constants under that stress. It misses instabilities at other wavevectors, and any that has healed by that strain. Wavevectors are in the conventional cell's reciprocal vectors. Gaps are those on the k-mesh. There is no spin–orbit coupling, zero-point motion or temperature.", "known_errors": "Values of this sort haven't been checked against measurements. In a sample of cases, a finer k-mesh with less smearing moved most peaks by under 1%, but several metals' by up to 7%. Where a curve pauses, the mesh can also decide whether that pause counts as the first peak, and so change the value severalfold. Single points in a second code, our DFT code, on the same structures gave most peak stresses within 2%, and all over 1 GPa within 6%. Where PBEsol's peak was estimated in the same way as HSE06's, as a test, it missed that functional's own by 1% at the median, but by over 10% in a few cases. With free carriers the first slope is less certain than the peak. On the finer mesh with less smearing it rose by 6% with B in Si, though it didn't move with Si in AlN.", "doubts": ["Some of these results are doubtful; see the notes after them."], "peak_stress_GPa": {"r2SCAN": 11.4, "PBEsol": 10.2, "RPBE": 7.95, "HSE06": 11.5}, "agreement": "The methods span 3.55 GPa, or 35% of their mean size.", "strain_at_the_peak_percent": {"r2SCAN": 22.0, "PBEsol": 20.0, "RPBE": 20.6}, "how_the_path_ends": {"r2SCAN": "The stress has a first peak of 2.68 GPa at a strain of 2.8%, where the guest probably rearranges, and then climbs higher. The stress passes through a smooth peak. Unloaded from the later peak, the cell returns to its unstrained shape and energy.", "PBEsol": "The stress passes through a smooth peak.", "RPBE": "The stress has a first peak of 1.59 GPa at a strain of 2.1%, where the guest probably rearranges, and then climbs higher. The stress passes through a smooth peak. Unloaded from the later peak, the cell returns to its unstrained shape and energy."}, "earlier_instability": "Whether a distortion that the path forbids sets in earlier wasn't tested. In r²SCAN, in the pure host, no tested phonon or long wave is clearly unstable at a strain of 15.0%, where the stress is 98% of its highest.", "pure_host_peak_stress_on_the_same_k_points_GPa": {"r2SCAN": 14.6, "PBEsol": 13.6, "RPBE": 10.9}, "change_from_the_pure_host_percent": {"r2SCAN": -21.5, "PBEsol": -24.7, "RPBE": -27.1}, "agreement_on_the_change": "The methods agree on the sign. They span 5.6 percentage points, or 23% of their mean size.", "unstrained_crystal": {"space_group": "F-43m (216)", "conventional_cell_to_which_the_indices_refer_as_a_mean_over_the_supercell": {"r2SCAN": {"a_ang": 5.57}, "PBEsol": {"a_ang": 5.56}, "RPBE": {"a_ang": 5.696}}, "volume_that_the_guest_adds_good_to_about_1_r2SCAN_ang3": -21.1, "structure_r2SCAN": {"cell_ang": [[-3.939, -2.274, 6.432], [3.939, -2.274, 6.432], [0.0, 4.548, 6.432]], "atoms_ang": ["Ge 0.000 0.000 2.188", "Ge 0.000 2.268 3.220", "Ge 0.000 2.485 5.702", "Ge 1.964 -1.134 3.220", "Ge 2.152 -1.242 5.702", "Ge 1.964 1.134 6.428", "Ge 1.978 1.142 8.840", "Ge -1.964 -1.134 3.220", "Ge -2.152 -1.242 5.702", "Ge -1.964 1.134 6.428", "Ge -1.978 1.142 8.840", "Ge 0.000 -2.268 6.428", "Ge 0.000 -2.284 8.840", "Ge 0.000 0.000 9.647", "Ge 0.000 0.000 12.070", "N 0.000 0.000 0.000"]}}, "path_r2SCAN": {"columns": ["strain_percent", "stress_GPa", "energy_meV_per_atom", "volume_change_percent", "strain_along_x_percent", "strain_along_y_percent", "the_Ge–N_bond_that_stretches_most_ang", "gap_eV"], "rows": ["0.0 | -0.03 | 0.0 | 0.0 | 0.0 | 0.0 | 2.188 | 0.0", "1.0 | 1.17 | 0.8 | 0.5 | -0.2 | -0.2 | 2.228 | 0.0", "1.75 | 2.0 | 2.5 | 1.0 | -0.4 | -0.4 | 2.29 | 0.0", "2.1 | 2.39 | 3.6 | 1.2 | -0.5 | -0.5 | 2.326 | 0.0", "2.5 | 2.66 | 4.8 | 1.3 | -0.6 | -0.6 | 2.369 | 0.0", "2.8 | 2.68 | 5.9 | 1.5 | -0.6 | -0.6 | 2.458 | 0.0", "3.1 | 2.51 | 7.0 | 1.7 | -0.7 | -0.7 | 2.576 | 0.0", "5.6 | 3.77 | 16.7 | 3.5 | -1.0 | -1.0 | 3.042 | 0.0", "6.2 | 4.27 | 20.0 | 4.0 | -1.1 | -1.1 | 3.102 | 0.0", "6.9 | 4.85 | 23.8 | 4.3 | -1.2 | -1.2 | 3.156 | 0.0", "8.1 | 5.83 | 32.5 | 5.4 | -1.3 | -1.3 | 3.24 | 0.0", "10.6 | 7.54 | 54.5 | 7.2 | -1.5 | -1.5 | 3.378 | 0.0", "13.1 | 8.85 | 81.2 | 8.5 | -2.1 | -2.1 | 3.426 | 0.0", "15.6 | 9.71 | 110.9 | 9.5 | -2.7 | -2.7 | 3.459 | 0.0", "16.9 | 10.3 | 126.8 | 10.4 | -2.8 | -2.8 | 3.521 | 0.0", "18.1 | 10.7 | 143.6 | 11.3 | -2.9 | -2.9 | 3.586 | 0.0", "20.6 | 11.4 | 178.8 | 13.5 | -3.0 | -3.0 | 3.74 | 0.0", "22.0 | 11.4 | 198.4 | 14.6 | -3.1 | -3.1 | 3.834 | 0.0", "23.1 | 11.4 | 215.1 | 15.5 | -3.1 | -3.1 | 3.914 | 0.0", "24.4 | 11.0 | 232.6 | 16.5 | -3.2 | -3.2 | 4.016 | 0.0", "25.6 | 10.4 | 249.4 | 17.1 | -3.4 | -3.4 | 4.104 | 0.0"]}, "path_PBEsol_strain_percent_and_stress_GPa": "0.0 0.05; 1.0 1.21; 2.5 2.68; 3.8 3.33; 4.4 3.31; 5.0 3.42; 6.2 4.14; 7.5 4.91; 10.0 6.09; 12.5 7.21; 13.8 7.85; 15.0 8.54; 17.5 9.66; 18.8 10.1; 20.0 10.2; 21.2 10.1; 22.5 9.82", "path_RPBE_strain_percent_and_stress_GPa": "0.0 0.02; 1.0 0.78; 1.75 1.39; 2.1 1.59; 2.5 1.57; 3.1 1.39; 5.6 2.5; 6.9 3.27; 8.1 4.0; 10.6 5.24; 13.1 6.34; 15.6 7.05; 18.1 7.59; 19.4 7.8; 20.6 7.95; 23.1 7.84; 25.6 7.22", "at_the_highest_stress_r2SCAN": {"space_group": "R3m (160)", "stresses_xx_yy_zz_yz_xz_xy_GPa_tension_positive": [-0.02, -0.02, 11.4, 0.0, 0.0, 0.0], "bonds_in_the_cell_with_their_lengths_unstrained_and_here_ang": ["1 Ge–N: 2.19 to 3.83", "3 Ge–Ge: 2.41 to 2.89", "1 Ge–Ge: 2.42 to 2.75", "3 Ge–Ge: 2.49 to 2.69", "6 Ge–Ge: 2.49 to 2.61", "6 Ge–Ge: 2.41 to 2.49", "3 Ge–Ge: 2.42 to 2.49", "3 Ge–Ge: 2.41 to 2.47", "3 Ge–Ge: 2.49 to 2.41", "3 Ge–N: 2.19 to 1.94"], "structure": {"cell_ang": [[-3.818, -2.204, 7.845], [3.818, -2.204, 7.845], [0.0, 4.409, 7.845]], "atoms_ang": ["Ge 0.000 0.000 3.128", "Ge 0.000 2.193 4.125", "Ge 0.000 2.497 6.800", "Ge 1.900 -1.097 4.125", "Ge 2.163 -1.249 6.800", "Ge 1.927 1.113 7.895", "Ge 1.951 1.126 10.786", "Ge -1.900 -1.097 4.125", "Ge -2.163 -1.249 6.800", "Ge -1.927 1.113 7.895", "Ge -1.951 1.126 10.786", "Ge 0.000 -2.225 7.895", "Ge 0.000 -2.253 10.786", "Ge 0.000 0.000 11.838", "Ge 0.000 0.000 14.590", "N 0.000 0.000 -0.706"]}}, "gaps_there_on_HSE06's_mesh_eV": {"HSE06": 0.0, "r2SCAN": 0.0}, "notes_on_the_results": {"doubts": ["HSE06's estimate is rough, since on its coarser k-mesh the same estimate of r²SCAN's own stress is 23% off.", "In r²SCAN the structure changes abruptly, or the stress dips, just past 2.8% strain and 2.68 GPa, so its highest stress may be another form's.", "In PBEsol the structure changes abruptly, or the stress dips, just past 3.8% strain and 3.33 GPa, so its highest stress may be another form's.", "In RPBE the structure changes abruptly, or the stress dips, just past 2.1% strain and 1.59 GPa, so its highest stress may be another form's."]}, "run_times": ["r²SCAN relaxation of the crystal, in VASP, 2 runs (2 atoms): 35 to 154 s each on 16 vCPUs (AMD EPYC).", "r²SCAN relaxations of the crystal with its guest, in VASP (16 atoms): 2,705 s on 32 vCPUs (Intel Xeon).", "r²SCAN relaxation of the crystal, in VASP, 4 runs (16 atoms): 2,904 to 25,594 s each on 32 vCPUs (AMD EPYC, Intel Xeon).", "r²SCAN relaxations along the path, in VASP, 14 runs (16 atoms): 1,276 to 3,663 s each on 32 vCPUs (AMD EPYC, Intel Xeon).", "r²SCAN relaxations along the path, in VASP, 3 runs (2 atoms): 599 to 1,359 s each on 16 vCPUs (AMD EPYC).", "r²SCAN phonons and stiffness of the unstrained crystal, in VASP (32 atoms): 3,230 s on 32 vCPUs (AMD EPYC).", "r²SCAN phonons and stiffness of the strained crystal, in VASP (32 atoms): 3,542 s on 32 vCPUs (AMD EPYC).", "r²SCAN single point at the peak, and a trial of moments, in VASP (16 atoms): 757 s on 32 vCPUs (AMD EPYC).", "HSE06 single point at the peak, in VASP (16 atoms): 1,306 s on 32 vCPUs (AMD EPYC).", "r²SCAN single point at the peak, in VASP (16 atoms): 58 s on 32 vCPUs (Intel Xeon).", "PBEsol relaxation of the crystal, in VASP (16 atoms): 1,608 s on 32 vCPUs (AMD EPYC).", "PBEsol relaxations along the path, in VASP, 6 runs (16 atoms): 266 to 1,914 s each on 32 vCPUs (AMD EPYC, Intel Xeon).", "PBEsol relaxation of the crystal, in VASP (2 atoms): 47 s on 16 vCPUs (AMD EPYC).", "PBEsol relaxations along the path, in VASP (2 atoms): 246 s on 16 vCPUs (AMD EPYC).", "RPBE relaxation of the crystal, in VASP, 2 runs (16 atoms): 570 to 3,321 s each on 32 vCPUs (AMD EPYC).", "RPBE relaxations along the path, in VASP, 11 runs (16 atoms): 567 to 2,391 s each on 32 vCPUs (AMD EPYC).", "RPBE relaxation of the crystal, in VASP (2 atoms): 286 s on 16 vCPUs (AMD EPYC).", "RPBE relaxations along the path, in VASP (2 atoms): 267 s on 16 vCPUs (Intel Xeon)."]}